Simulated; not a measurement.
{"material": "amorphous Si₆₂Al₂₃Ta₁₅ oxynitride with 10% N", "family": "silicate, aluminate and oxynitride glasses", "design": {"Al": 23, "Mg": 0, "Sr": 0, "La": 0, "Y": 0, "Sc": 0, "Ta": 15, "Ti": 0, "nitrogen": 10}, "nominal_atomic_percent": {"Si": 21.63, "Al": 8.02, "Ta": 5.23, "O": 58.6, "N": 6.51}, "method": "One small cell of this glass, which a learned potential quenched from the melt. r²SCAN in the DFT code relaxed the atoms without spin, in a cell whose volume the potential had set, and HSE06 was run on the result. A gap lies between a cell's highest filled and lowest empty levels at Γ, so tail and defect states count. The formation energy is from the elements' crystals and O₂ and N₂ molecules, with no correction. The quench is many orders of magnitude faster than any real melt's, and the glass has no hydrogen or pores, so a deposited film may be denser or lighter. This composition may crystallise, unmix or lose nitrogen when it is really melted.", "check_against_measurements": "None of these values has been checked against measurements.", "atoms_in_the_cell": {"Al": 6, "N": 6, "O": 46, "Si": 18, "Ta": 4}, "shows_crystalline_order": false, "formation_energy_ev_per_atom": -2.67, "r2scan_gap_ev": 3.501, "hse06_gap_ev": 4.529, "relaxation": {"converged": true, "steps": 9, "energy_change_ev": -0.193, "largest_force_left_ev_per_angstrom": 0.028}, "structure_from_the_learned_potential": {"cubic_cell_side_angstrom": 10.494, "positions_angstrom": {"Al": [[4.513, 8.337, 5.796], [4.569, 3.358, 7.926], [1.692, 9.356, 6.141], [4.415, 9.231, 2.906], [7.329, 9.062, 3.718], [1.429, 4.007, 7.576]], "N": [[1.114, 3.366, 9.386], [8.772, 9.192, 4.996], [8.118, 3.9, 2.848], [8.58, 2.983, 8.95], [2.855, 8.52, 5.016], [9.824, 0.993, 9.556]], "O": [[4.987, 3.464, 9.621], [1.798, 6.106, 4.076], [5.622, 8.751, 4.333], [0.092, 9.026, 8.915], [10.464, 3.673, 1.488], [6.624, 8.189, 8.253], [0.472, 8.148, 6.642], [0.988, 5.316, 6.511], [3.978, 1.763, 7.601], [7.843, 0.237, 3.112], [5.736, 10.067, 2.033], [5.697, 4.634, 1.42], [8.355, 4.9, 0.335], [10.407, 4.204, 4.346], [9.843, 5.419, 8.674], [9.481, 9.429, 0.781], [7.997, 4.187, 5.566], [8.145, 8.003, 2.559], [10.488, 7.132, 0.063], [3.074, 10.343, 2.657], [2.088, 6.752, 8.675], [0.657, 0.087, 5.434], [5.856, 4.526, 4.1], [6.621, 6.329, 6.113], [4.248, 7.114, 7.119], [0.882, 8.21, 2.906], [7.293, 5.594, 8.562], [0.348, 2.63, 7.199], [5.613, 3.925, 6.693], [9.792, 5.961, 2.26], [8.772, 7.395, 7.245], [7.417, 1.227, 0.552], [3.19, 4.587, 7.783], [6.052, 2.228, 2.558], [2.576, 9.969, 7.501], [4.504, 5.994, 9.598], [9.113, 2.001, 4.675], [2.246, 1.924, 1.406], [0.416, 0.533, 2.74], [3.543, 7.706, 2.615], [3.155, 4.614, 0.805], [7.295, 0.349, 8.562], [5.18, 9.855, 6.831], [1.433, 10.197, 0.44], [4.802, 10.157, 9.141], [9.806, 6.648, 4.916]], "Si": [[10.493, 10.053, 10.16], [10.272, 2.43, 8.706], [7.239, 6.845, 7.543], [2.304, 7.631, 3.656], [1.818, 0.405, 1.871], [8.126, 1.386, 9.584], [9.527, 7.937, 5.85], [6.461, 4.728, 5.62], [8.477, 4.672, 9.227], [6.378, 3.834, 2.693], [6.746, 0.84, 2.007], [6.14, 9.728, 8.284], [3.946, 0.193, 7.806], [8.905, 3.586, 4.373], [3.58, 6.189, 8.241], [9.139, 4.615, 1.702], [0.547, 5.565, 4.98], [4.672, 4.684, 0.124]], "Ta": [[9.766, 0.318, 4.253], [9.867, 7.801, 1.809], [1.641, 3.501, 0.682], [0.264, 7.145, 8.648]]}}, "structure_relaxed_by_dft": {"cubic_cell_side_angstrom": 10.494, "positions_angstrom": {"Al": [[4.507, 8.351, 5.782], [4.582, 3.362, 7.948], [1.707, 9.394, 6.135], [4.394, 9.24, 2.898], [7.347, 9.072, 3.76], [1.39, 4.036, 7.622]], "N": [[1.12, 3.288, 9.408], [8.775, 9.216, 5.026], [8.109, 3.957, 2.86], [8.578, 2.935, 8.945], [2.869, 8.585, 4.989], [9.827, 0.939, 9.522]], "O": [[5.045, 3.492, 9.629], [1.786, 6.155, 4.083], [5.622, 8.757, 4.319], [0.192, 9.007, 8.9], [10.443, 3.645, 1.472], [6.624, 8.169, 8.243], [0.498, 8.168, 6.599], [1.017, 5.308, 6.486], [4.0, 1.763, 7.634], [7.824, 0.239, 3.113], [5.681, 10.107, 2.008], [5.685, 4.673, 1.431], [8.356, 4.871, 0.311], [10.41, 4.229, 4.34], [9.884, 5.316, 8.626], [9.486, 9.37, 0.725], [8.005, 4.218, 5.578], [8.169, 8.018, 2.6], [10.399, 7.074, 10.484], [3.028, 10.332, 2.68], [2.07, 6.727, 8.698], [0.647, 0.118, 5.422], [5.847, 4.529, 4.118], [6.633, 6.345, 6.129], [4.203, 7.118, 7.104], [0.866, 8.235, 2.899], [7.335, 5.577, 8.554], [0.336, 2.65, 7.199], [5.625, 3.951, 6.717], [9.828, 5.959, 2.205], [8.819, 7.383, 7.276], [7.432, 1.218, 0.567], [3.186, 4.573, 7.821], [6.062, 2.259, 2.554], [2.578, 10.006, 7.502], [4.521, 6.02, 9.586], [9.079, 2.039, 4.678], [2.193, 1.91, 1.431], [0.366, 0.5, 2.726], [3.547, 7.699, 2.608], [3.148, 4.605, 0.745], [7.288, 0.31, 8.58], [5.183, 9.848, 6.844], [1.436, 10.186, 0.44], [4.803, 10.142, 9.149], [9.785, 6.649, 4.935]], "Si": [[0.018, 10.016, 10.147], [10.27, 2.387, 8.698], [7.277, 6.836, 7.554], [2.313, 7.663, 3.65], [1.789, 0.379, 1.882], [8.135, 1.346, 9.597], [9.548, 7.958, 5.856], [6.464, 4.737, 5.63], [8.507, 4.627, 9.207], [6.373, 3.867, 2.697], [6.723, 0.846, 2.014], [6.129, 9.705, 8.29], [3.956, 0.193, 7.826], [8.909, 3.625, 4.379], [3.566, 6.187, 8.247], [9.147, 4.607, 1.69], [0.548, 5.592, 4.974], [4.68, 4.708, 0.12]], "Ta": [[9.757, 0.354, 4.27], [9.846, 7.806, 1.825], [1.64, 3.49, 0.692], [0.242, 7.125, 8.658]]}}, "run_times": ["a learned potential's quench at 7 K/ps in LAMMPS, 4 melts to a run, 4 runs (399 to 401 atoms): 2,999 to 4,871 s each on 4 vCPUs (AMD EPYC).", "a learned potential's quench of 6 small cells in LAMMPS (80 atoms): 181 s on 4 vCPUs (AMD EPYC).", "r²SCAN relaxation, 6 runs (80 to 81 atoms): 26 to 69 s each on 16 vCPUs (AMD EPYC, Intel Xeon).", "r²SCAN single point, 6 runs (80 to 81 atoms): 7 to 16 s each on 16 vCPUs (AMD EPYC, Intel Xeon).", "HSE06 single point, 6 runs (80 to 81 atoms): 14 to 23 s each on 16 vCPUs (AMD EPYC, Intel Xeon)."]}